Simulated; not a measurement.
{"series": "Paramagnetic pairs with N on a site of O in α-Al₂O₃, at the charge 0", "what_changes": "its partner (a small v is a vacancy)", "about": "These values are gathered from the members' own records, and the series may have further members that aren't given here. A pair of members is compared in the methods that have both. The methods disagree on it if two put it in opposite orders, each by more than any stated margin, and it's otherwise too close to tell if one is within that margin. Signs are counted likewise. A percentage is null where the mean size is within the margin. Agreement between methods doesn't show that they're right.", "quantities": [{"quantity": "the principal hyperfine coupling of ²⁷Al, for the shell and along the axis where it's largest in HSE06, in MHz", "methods_and_checks": ["These are calculated by DFT in VASP, in HSE06, a dielectric-dependent PBE0, r²SCAN and PBEsol, all at HSE06's static structure, with no spin–orbit coupling. Even in the hybrids, a small isotropic part can be off by tens of per cent or more for that reason, as each record's tests on radicals show. Each cell has one k-point. For the same spin density a coupling goes as 1/S. Against measured couplings, HSE06's median error in size was 7% for nuclei other than transition-metal guests' own, which passed our check, and 39% for those, which missed it: d³ and d⁵ ions were too small, and the d⁷ and d⁸ ions of Co, Ni and Cu too large."], "members": [{"member": "C_O, S = 1/2", "HSE06": 70.3, "DD-PBE0": 68.5, "r²SCAN": 72.4, "PBEsol": 79.2}, {"member": "Ga_Al, S = 1/2", "HSE06": -23.5, "DD-PBE0": -24.3, "r²SCAN": -25.0, "PBEsol": -21.4}, {"member": "Mg_Al, S = 1", "HSE06": -21.4, "DD-PBE0": -21.8, "r²SCAN": -23.5, "PBEsol": -20.3}, {"member": "Y_Al, S = 1/2", "HSE06": -30.5, "DD-PBE0": -31.5, "r²SCAN": -31.7, "PBEsol": -28.1}, {"member": "Zn_Al, S = 1", "HSE06": -22.6, "DD-PBE0": -23.0, "r²SCAN": -24.4, "PBEsol": -21.3}, {"member": "v_O, S = 1/2", "HSE06": 243.0, "DD-PBE0": 240.0, "r²SCAN": 250.0, "PBEsol": 254.0}], "agreement": {"margin": 1.0, "all methods": {"on_each_member's_sign": {"agree": 6, "disagree": 0}, "on_each_pair's_order": {"agree": 13, "disagree": 0, "too_close_to_tell": 2}}, "DD-PBE0 against HSE06": {"on_each_member's_sign": {"agree": 6, "disagree": 0}, "on_each_pair's_order": {"agree": 14, "disagree": 0, "too_close_to_tell": 1}, "mean_difference": -1.23, "mean_absolute_difference_as_percent_of_the_mean_size": 1.8, "mean_absolute_difference_in_changes_between_members_as_percent_of_their_mean_size": 1.1}, "r²SCAN against HSE06": {"on_each_member's_sign": {"agree": 6, "disagree": 0}, "on_each_pair's_order": {"agree": 13, "disagree": 0, "too_close_to_tell": 2}, "mean_difference": 0.417, "mean_absolute_difference_as_percent_of_the_mean_size": 3.8, "mean_absolute_difference_in_changes_between_members_as_percent_of_their_mean_size": 3.5}, "PBEsol against HSE06": {"on_each_member's_sign": {"agree": 6, "disagree": 0}, "on_each_pair's_order": {"agree": 13, "disagree": 0, "too_close_to_tell": 2}, "mean_difference": 4.47, "mean_absolute_difference_as_percent_of_the_mean_size": 6.5, "mean_absolute_difference_in_changes_between_members_as_percent_of_their_mean_size": 4.4}}}, {"quantity": "the principal hyperfine coupling of ¹⁷O, for the shell and along the axis where it's largest in HSE06, in MHz", "methods_and_checks": ["These are calculated by DFT in VASP, in HSE06, a dielectric-dependent PBE0, r²SCAN and PBEsol, all at HSE06's static structure, with no spin–orbit coupling. Even in the hybrids, a small isotropic part can be off by tens of per cent or more for that reason, as each record's tests on radicals show. Each cell has one k-point. For the same spin density a coupling goes as 1/S. Against measured couplings, HSE06's median error in size was 7% for nuclei other than transition-metal guests' own, which passed our check, and 39% for those, which missed it: d³ and d⁵ ions were too small, and the d⁷ and d⁸ ions of Co, Ni and Cu too large."], "members": [{"member": "C_O, S = 1/2", "HSE06": -28.0, "DD-PBE0": -28.7, "r²SCAN": -31.8, "PBEsol": -25.1}, {"member": "Ga_Al, S = 1/2", "HSE06": -30.4, "DD-PBE0": -30.5, "r²SCAN": -34.2, "PBEsol": -30.4}, {"member": "Mg_Al, S = 1", "HSE06": -16.2, "DD-PBE0": -15.8, "r²SCAN": -18.7, "PBEsol": -17.2}, {"member": "Y_Al, S = 1/2", "HSE06": -24.0, "DD-PBE0": -24.2, "r²SCAN": -26.4, "PBEsol": -23.6}, {"member": "Zn_Al, S = 1", "HSE06": -21.2, "DD-PBE0": -20.8, "r²SCAN": -24.2, "PBEsol": -22.0}, {"member": "v_O, S = 1/2", "HSE06": -37.9, "DD-PBE0": -38.2, "r²SCAN": -40.4, "PBEsol": -36.8}], "agreement": {"margin": 1.0, "all methods": {"on_each_member's_sign": {"agree": 6, "disagree": 0}, "on_each_pair's_order": {"agree": 15, "disagree": 0}}, "DD-PBE0 against HSE06": {"on_each_member's_sign": {"agree": 6, "disagree": 0}, "on_each_pair's_order": {"agree": 15, "disagree": 0}, "mean_difference": -0.0833, "mean_absolute_difference_as_percent_of_the_mean_size": 1.3, "mean_absolute_difference_in_changes_between_members_as_percent_of_their_mean_size": 5.5}, "r²SCAN against HSE06": {"on_each_member's_sign": {"agree": 6, "disagree": 0}, "on_each_pair's_order": {"agree": 15, "disagree": 0}, "mean_difference": -3.0, "mean_absolute_difference_as_percent_of_the_mean_size": 11.4, "mean_absolute_difference_in_changes_between_members_as_percent_of_their_mean_size": 8.1}, "PBEsol against HSE06": {"on_each_member's_sign": {"agree": 6, "disagree": 0}, "on_each_pair's_order": {"agree": 15, "disagree": 0}, "mean_difference": 0.433, "mean_absolute_difference_as_percent_of_the_mean_size": 3.9, "mean_absolute_difference_in_changes_between_members_as_percent_of_their_mean_size": 18.3}}}]}